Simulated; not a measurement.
{"series": "Pairs of Na on a site of Zn with a defect on a site of Zn in wurtzite ZnO, at the charge -1", "what_changes": "the partner", "about": "These values are gathered from the members' own records, and the series may have further members that aren't given here. A pair of members is compared in the methods that have both. The methods disagree on it if two put it in opposite orders, each by more than any stated margin, and it's otherwise too close to tell if one is within that margin. Signs are counted likewise. A percentage is null where the mean size is within the margin. Agreement between methods doesn't show that they're right.", "quantities": [{"quantity": "the relaxation volume with the Fermi level tied to the valence band's edge, in Å³", "methods_and_checks": ["Plane-wave PAW DFT, from supercells' stresses, with each method on its own lattice. Against measurements, and as a share of their mean size, HSE06 missed the volumes of 12 dopants in Si, Ge, GaAs and diamond by 20% on average, the pressure shifts of 16 levels in Si, Ge, GaAs and InP by 19%, and the traceless dipoles of 6 defects in Si and diamond by 26%, with every clear sign right. Most of those levels' shifts are largely the band's own. No other host was checked, and so no oxide or nitride."], "members": [{"member": "Ag on a site of Zn", "HSE06": 11.2, "DD-r²SCAN": 10.6, "r²SCAN": 9.9}, {"member": "Cu on a site of Zn", "HSE06": 4.5, "DD-r²SCAN": 4.2, "r²SCAN": 3.5}, {"member": "Li on a site of Zn", "HSE06": 3.5, "DD-r²SCAN": 3.2, "HSEsol": 2.8}, {"member": "Na on a site of Zn", "HSE06": 12.0, "DD-r²SCAN": 11.4, "HSEsol": 11.3}], "agreement": {"margin": 0.7, "all methods": {"on_each_member's_sign": {"agree": 4, "disagree": 0}, "on_each_pair's_order": {"agree": 6, "disagree": 0}}, "DD-r²SCAN against HSE06": {"on_each_member's_sign": {"agree": 4, "disagree": 0}, "on_each_pair's_order": {"agree": 6, "disagree": 0}, "mean_difference": -0.45, "mean_absolute_difference_as_percent_of_the_mean_size": 5.8, "mean_absolute_difference_in_changes_between_members_as_percent_of_their_mean_size": 3.7}, "r²SCAN against HSE06": {"on_each_member's_sign": {"agree": 2, "disagree": 0}, "on_each_pair's_order": {"agree": 1, "disagree": 0}, "mean_difference": -1.15, "mean_absolute_difference_as_percent_of_the_mean_size": 14.6, "mean_absolute_difference_in_changes_between_members_as_percent_of_their_mean_size": 4.5}, "HSEsol against HSE06": {"on_each_member's_sign": {"agree": 2, "disagree": 0}, "on_each_pair's_order": {"agree": 1, "disagree": 0}, "mean_difference": -0.7, "mean_absolute_difference_as_percent_of_the_mean_size": 9.0, "mean_absolute_difference_in_changes_between_members_as_percent_of_their_mean_size": 0.0}}}]}